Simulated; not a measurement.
{"formula": "LaYSb", "space_group": "I4/mmm", "property": "orbital make-up of the electronic states", "method": {"name": "r²SCAN+rVV10, with Löwdin's projections of the states", "program": "our DFT code", "known_error": "In our tests on 61 crystals, our DFT code and VASP agreed within 0.05 eV on a centre and 1 point on a share nine times in ten, but another choice of orbitals often changes a share by 10 to 60% of itself, and typically moves a centre by 0.1 eV, or by 0.3 for an early metal's d and 0.7 for a metal's p."}, "notes": ["Our DFT code projects the states on free atoms' orbitals, made orthogonal by Löwdin's method, and our own script averages over energy, so counts and shares are approximate.", "A shell's centre is the mean energy of the middle 80% of its filled states, over all its element's atoms, and its marks are the means around their 10% and 90% points. Its count includes its share of the bonds, so a formally empty shell has one too.", "Energies are from the Fermi level, and states are counted down to −12 eV, or −17 for La 5d, Y 4d, Sb 5s and Sb 5p. A shell may have gaps between its marks, so its centre is a mean and needn't be a level. Weight in a distant band can pull a mark far out, and the centre too.", "Densities of states are of both spins, and are converged to about 5%, except beside narrow peaks and in dips. Those at the Fermi level are averaged over about 0.1 eV, so beside a steep edge they take in its tail.", "The rest of the states lies in shells that aren't named, such as most elements' outer s, or in no orbital, as between the atoms. Most metals' empty p shells aren't projected on, so their neighbours' counts and shares take in part of that weight.", "The d shells of La and Y are wide enough to take in part of the neighbours' states, so their weight in the filled states and at the Fermi level can be too high.", "The f shell of La is empty in the free atom, so its count is mixed in from other states, and its weight in the filled states and at the Fermi level depends much on the projection.", "These states are calculated without spin–orbit coupling, which would split Sb 5p.", "The remaining notes are on the crystal's structure and ground state.", "r²SCAN+rVV10 can give a metal moments that are too large, or that the real one lacks, and can choose the wrong order."], "values": {"filled_shells": {"La 5d": {"electrons_per_atom": 2.2, "centre_eV": -1.91, "lower_mark_eV": null, "upper_mark_eV": -0.3}, "La 4f": {"electrons_per_atom": 0.1, "centre_eV": -1.66, "lower_mark_eV": -4.2, "upper_mark_eV": -0.2}, "Y 4d": {"electrons_per_atom": 2.1, "centre_eV": -1.62, "lower_mark_eV": -5.2, "upper_mark_eV": -0.2}, "Sb 5s": {"electrons_per_atom": 1.5, "centre_eV": -9.68, "lower_mark_eV": -10.0, "upper_mark_eV": -9.1}, "Sb 5p": {"electrons_per_atom": 3.7, "centre_eV": -2.95, "lower_mark_eV": -4.0, "upper_mark_eV": -2.1}}, "states_at_the_fermi_level_per_eV_per_atom": 0.71, "mean_states_per_eV_per_atom_in_ranges_from_the_fermi_level": {"−1.5 to 0 eV": 0.61, "−0.3 to 0 eV": 0.66, "0 to 0.3 eV": 0.98, "0 to 1.5 eV": 1.22}, "shares_at_the_fermi_level_percent": {"Y 4d": 42, "La 5d": 42, "Sb 5p": 4, "La 4f": 4, "the rest": 8}, "states_at_the_fermi_level_per_eV_per_atom_of_its_element": {"La 5d": 0.9, "La 4f": 0.076, "Y 4d": 0.91, "Sb 5s": 0.008, "Sb 5p": 0.082}}, "structure": {"cell": {"a": 4.608, "c": 17.597}, "sites": [["La", "4e", 0, 0, 0.1789], ["Y", "4c", 0, 0.5, 0], ["Sb", "4e", 0, 0, 0.3714]], "relaxed_in": "r²SCAN+rVV10", "starting_structure": "a guess, made by putting other elements into another crystal's structure, and relaxing or resizing it with learned potentials"}, "ground_state": {"method": "r²SCAN+rVV10", "program": "our DFT code", "energy_above_hull_meV_per_atom": 2, "magnetic_order": "ferromagnetic"}, "notes_on_the_results": {"notes": ["Part of La 5d lies far down, among the s bands, which pull its lower mark down to −5.7 eV, so that isn't given as a value.", "Within 1.5 eV of the Fermi level the density of states, per eV and atom and averaged over about 0.1 eV, is highest (2.82) at the upper end of that range. Within 1.5 eV of the Fermi level it is lowest (0.34) at the lower end of that range."]}, "run_times": {"this_property": ["Our DFT code, r²SCAN+rVV10 single point with density of states (6 atoms, 8×8×8 k-mesh, 15×15×15 k-mesh for the density of states, spin-polarised): 52 s on 16 vCPUs (AMD EPYC)."]}}